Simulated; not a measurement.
{"material": "Pnma Ru₂Si(100) on P6₃mc ZnS(10-10) [4H polytype]", "family": "metals on semiconductors and insulators", "design": {"substrate": "ZnS P6_3mc", "film": "Ru2Si", "fit": 1}, "method": "One abrupt interface between two stoichiometric slabs in vacuum, at 0 K, with the film strained to the substrate. Indices are on the axes of each space group's standard setting. Each crystal was relaxed beforehand in r²SCAN+rVV10 in VASP. The learned potential PET-MAD ranked its faces and endings, and with D3 chose the arrangement, and but for magnetic metals and some other magnets set the film's thinning and inner displacements and each slab's far face, which DFT holds as they are. r²SCAN+rVV10 in our DFT code (PAW, 480 eV, dipole correction) relaxed up to 6 Å on each side of the interface, and the same atoms of each slab alone, for up to three pairs of endings. The values are those of the pair with the highest work of separation less the cost of its two cuts, which is the potential's less what the bare slabs gain in DFT. Band edges are those of the unstrained bulk crystals in HSE06, plus any spin–orbit shift from r²SCAN in VASP, lined up by the atoms' potentials in each slab's middle, and followed to the interface along any field there.", "check_against_measurements": {"summary": "The barriers were compared with published measurements on 249 pairs, whatever face was measured and with a pair's two barriers related by its measured gap, and were 0.45 eV off for electrons and 0.53 for holes (root mean square), with the largest misses on wide gaps. Their differences between two substrates under one metal beat predicting none, though for electrons only narrowly without the gaps of over 5 eV, but those between two metals on one substrate didn't: they were 0.44 eV off against 0.38, though 70% of those measured at 0.2 eV or more had the right sign. The works were compared with those of 62 pairs, mostly from liquid drops on ceramics or glass and then raised by 28% (the median by which the solid metals' calculated surface energies exceed their liquids' measured surface tensions), and were 0.76 J/m² too high on average, most of all on nitrides, SiC and diamond, and their differences were worse than predicting none (1.04 against 0.54 J/m²). The dipole is unchecked. Where two metals' barriers were calculated to differ by 0.65 eV or more, the measured difference was typically a third of that, so a ranking of metals is the calculation's, and may not hold in real contacts. The 25 electron barriers that were calculated at 0.6 eV or less, with 1.5 eV or more for holes, were 0.5 eV too low on average. About a fifth of the library was added after this comparison: most of its magnets, ordered alloys and semimetals, every crystal of over 24 atoms, and those with Pr, Nd or a noble gas. Eleven electron barriers with those metals, seven of them Cr's, were then 0.77 eV off, or 0.43 without Cr on BN, which was 2.2 eV too low. Three more were stopped unfinished.", "properties": {"electron barrier": {"bar": "missed, with an error in a change of substrate of 0.63 eV, against a bar of 0.40 and 1.31 for predicting no change", "least_change_taken_as_resolved": "0.65 eV"}, "hole barrier": {"bar": "missed, with an error in a change of substrate of 0.80 eV, against a bar of 0.40 and 1.71 for predicting no change", "least_change_taken_as_resolved": "0.8 eV"}}, "failed": {"a barrier's change between two metals on one substrate": "an error of 0.44 eV, against a bar of 0.40 and 0.38 for predicting no change", "work of separation": "an error in a change of 1.04 J/m², against a bar of 0.45 and 0.54 for predicting no change"}}, "known_limit": "Against measurements of liquid metals on crystals with a gap, this method's works of separation did worse than predicting no change. They are those of ideal, clean faces, and can be many times the measured ones, above all on diamond, SiC and nitrides.", "warnings": ["Nothing tests how far the two crystals would react in time, or whether this interface could be grown. Other faces, endings or oxygen contents can give very different values."], "caution": "Some of these results are doubtful; see the notes after them.", "substrate": {"formula": "ZnS", "space_group": "P6_3mc", "lattice_lengths_A": [3.796, 3.796, 12.425], "face": "(10-10)", "cells_in_the_ending": 1, "outer_planes_before_relaxing": "ZnS, Zn₂S₂ at 1.1 Å, ZnS at 2.2 Å", "on_the_relaxed_bare_face": "each element's outermost atom lies at a depth of 0.0 Å for S and 0.7 Å for Zn", "hse06_gap_eV": 3.44, "r2scan_rvv10_gap_without_spin_orbit_coupling_eV": 2.73, "spin_orbit_coupling_included": true, "bare_ionisation_energy_eV": 6.83, "bare_electron_affinity_eV": 3.39}, "film": {"formula": "Ru2Si", "space_group": "Pnma", "lattice_lengths_A": [5.26, 4.004, 7.383], "face": "(100)", "cells_in_the_ending": 1, "outer_planes_before_relaxing": "Ru₂, RuSi at 1.0 Å, RuSi at 1.7 Å, Ru₂ at 2.7 Å", "on_the_relaxed_bare_face": "each element's outermost atom lies at a depth of 0.0 Å for Ru and 0.7 Å for Si", "note": "The lattice lengths are the unstrained crystal's, and the bare levels the strained film's.", "bare_work_function_eV": 4.5}, "fit": "3 cells of Ru₂Si(100) on 2 of ZnS(10-10), with [001] along [1-210], in 94.3 Å² and 186 atoms; the film is strained by +3.5% and +2.8% in the plane and −2.8% along its normal", "values": {"electron_barrier_eV": 1.44, "hole_barrier_eV": 2.0, "work_of_separation_J_per_m2": 1.95, "shortest_distance_across_A": 2.3, "interface_dipole_eV": -0.33}, "standard_errors": {}, "definitions": {"electron_barrier_eV": "The substrate's conduction edge less the Fermi level.", "hole_barrier_eV": "The Fermi level less the substrate's valence edge.", "work_of_separation_J_per_m2": "The energy to part the interface into two relaxed slabs, with the film still strained.", "shortest_distance_across_A": "The shortest distance between an atom of the substrate and one of the film.", "interface_dipole_eV": "How far joining raises the film's levels against the substrate's, from where a common vacuum level puts them."}, "search": ["the learned potential PET-MAD, with D3's dispersion, relaxed 48 placings of 3 pairs of endings, and has a work of separation of 2.14 J/m² for this one", "ZnS ends, before relaxing and in one cell of its face, in ZnS, Zn₂S₂ at 1.1 Å, ZnS at 2.2 Å", "Ru₂Si ends, before relaxing and in one cell of its face, in Ru₂, RuSi at 1.0 Å, RuSi at 1.7 Å, Ru₂ at 2.7 Å", "this ZnS is the 4H polytype, with four planes of anions to a repeat"], "other_endings": ["in the same DFT with Ru₂Si ending in Ru, RuSi at 0.9 Å, RuSi at 1.6 Å, Ru₂ at 2.6 Å (the cut goes through a plane of Ru₂, and leaves it partly filled, with Ru), which ranks 0.42 J/m² behind: electron barrier 1.56 eV, hole barrier 1.88 eV, dipole −0.34 eV and work of separation 1.56 J/m², with a bare work function of 4.61 eV for Ru₂Si and Ru–S nearest across (its joined cell's furthest atom, of Zn, moved 0.80 Å)", "in the same DFT with Ru₂Si ending in RuSi, Ru₂ at 1.1 Å, RuSi at 2.0 Å, RuSi at 2.7 Å, which ranks 0.50 J/m² behind: electron barrier 1.61 eV, hole barrier 1.83 eV, dipole −0.14 eV and work of separation 1.41 J/m², with a bare work function of 4.86 eV for Ru₂Si and Si–S nearest across (its joined cell's furthest atom, of Zn, moved 0.77 Å)"], "bonding": "shortest distance across 2.30 Å (Ru–S, the film's atom first); contacts within 1.17 times their covalent radii and 0.7 Å of both atoms' shortest: Ru–S 11.7 per nm² at 2.30–2.70 Å, Si–Zn 3.2 per nm² at 2.50–2.64 Å, Ru–Zn 17.0 per nm² at 2.51–3.05 Å", "structure": {"cell_A": [[7.592, 0.0, 0.0], [0.0, 12.425, 0.0], [0.0, 0.0, 44.8]], "symbols": "Zn S Zn Zn S S Zn S Zn S Zn Zn S S Zn S Zn S Zn Zn S S Zn S Zn S Zn Zn S S Zn S Zn S Zn Zn S S Zn S Zn S Zn Zn S S Zn S Zn S Zn Zn S S Zn S Zn S Zn Zn S S Zn S Zn S Zn Zn S S Zn S Zn S Zn Zn S S Zn S Zn S Zn Zn S S Zn S Zn S Zn Zn S S Zn S Ru Si Si Ru Ru Ru Ru Si Si Ru Ru Ru Ru Si Si Ru Ru Ru Ru Si Si Ru Ru Ru Ru Si Si Ru Ru Ru Ru Si Si Ru Ru Ru Ru Si Si Ru Ru Ru Ru Si Si Ru Ru Ru Ru Si Si Ru Ru Ru Ru Si Si Ru Ru Ru Ru Si Si Ru Ru Ru Ru Si Si Ru Ru Ru Ru Si Si Ru Ru Ru Ru Si Si Ru Ru Ru Ru Si Si Ru Ru Ru", "substrate_atoms": 96, "positions_from_the_learned_potential_A": [[7.59, 2.66, 7.46], [7.59, 0.62, 6.78], [1.89, 12.23, 7.84], [1.89, 6.01, 8.58], [1.9, 9.95, 7.91], [1.9, 3.84, 8.0], [3.79, 9.54, 9.05], [3.79, 7.03, 9.16], [1.9, 2.98, 10.29], [1.9, 0.69, 10.15], [7.59, 12.41, 11.31], [0.0, 6.2, 11.37], [7.59, 10.08, 11.33], [7.59, 3.87, 11.3], [1.9, 9.32, 12.41], [1.9, 6.99, 12.41], [0.0, 3.11, 13.51], [0.0, 0.78, 13.51], [1.9, 12.42, 14.6], [1.9, 6.21, 14.6], [1.9, 10.1, 14.6], [1.9, 3.89, 14.6], [3.8, 9.32, 15.7], [3.8, 6.99, 15.7], [1.9, 3.11, 16.79], [1.9, 0.78, 16.79], [0.0, 12.42, 17.89], [0.0, 6.21, 17.89], [0.0, 10.1, 17.89], [0.0, 3.89, 17.89], [1.9, 9.32, 18.99], [1.9, 6.99, 18.99], [0.0, 3.11, 20.08], [0.0, 0.78, 20.08], [1.92, 0.05, 21.26], [1.93, 6.15, 21.13], [1.87, 10.12, 21.17], [1.92, 3.84, 21.26], [3.75, 9.21, 22.14], [3.81, 6.91, 22.25], [2.09, 3.17, 23.51], [2.02, 0.86, 23.55], [7.44, 0.8, 24.35], [0.0, 5.99, 24.21], [7.36, 10.68, 24.19], [0.01, 3.73, 24.48], [1.89, 11.12, 24.88], [1.85, 7.39, 25.16], [3.8, 2.66, 7.46], [3.79, 0.62, 6.78], [5.69, 12.23, 7.84], [5.69, 6.01, 8.58], [5.69, 9.95, 7.91], [5.69, 3.84, 8.0], [7.59, 9.54, 9.05], [7.59, 7.03, 9.16], [5.69, 2.98, 10.29], [5.69, 0.69, 10.15], [3.79, 12.41, 11.31], [3.8, 6.2, 11.37], [3.8, 10.08, 11.33], [3.8, 3.87, 11.3], [5.69, 9.32, 12.41], [5.69, 6.99, 12.41], [3.8, 3.11, 13.51], [3.8, 0.78, 13.51], [5.69, 12.42, 14.6], [5.69, 6.21, 14.6], [5.69, 10.1, 14.6], [5.69, 3.89, 14.6], [7.59, 9.32, 15.7], [7.59, 6.99, 15.7], [5.69, 3.11, 16.79], [5.69, 0.78, 16.79], [3.8, 12.42, 17.89], [3.8, 6.21, 17.89], [3.8, 10.1, 17.89], [3.8, 3.89, 17.89], [5.69, 9.32, 18.99], [5.69, 6.99, 18.99], [3.8, 3.11, 20.08], [3.8, 0.78, 20.08], [5.68, 12.42, 21.2], [5.71, 6.23, 21.13], [5.66, 10.09, 21.15], [5.69, 3.94, 21.13], [7.56, 9.34, 22.26], [0.03, 7.0, 22.18], [5.69, 3.22, 23.29], [5.4, 0.97, 23.3], [4.81, 0.71, 25.6], [4.07, 6.33, 24.48], [3.77, 10.05, 24.25], [3.94, 3.98, 24.79], [5.63, 9.96, 25.61], [5.94, 7.53, 25.19], [0.44, 0.89, 37.74], [5.52, 0.89, 38.02], [2.1, 2.97, 37.52], [4.57, 2.97, 37.33], [7.15, 2.96, 36.92], [2.98, 0.9, 36.63], [5.6, 0.89, 35.66], [0.62, 0.89, 35.47], [4.36, 2.96, 34.97], [1.75, 2.96, 35.0], [6.73, 2.97, 34.19], [3.44, 0.89, 34.02], [0.78, 0.89, 33.2], [5.81, 0.9, 33.07], [2.02, 2.97, 32.51], [4.58, 2.96, 32.38], [7.28, 2.94, 31.57], [2.97, 0.9, 31.43], [5.61, 0.91, 30.63], [0.64, 0.85, 30.73], [4.33, 3.02, 29.96], [1.79, 3.0, 29.89], [6.62, 2.93, 28.98], [3.44, 1.1, 28.77], [0.79, 0.89, 28.42], [5.85, 0.93, 27.88], [2.01, 2.98, 27.5], [4.39, 3.1, 27.0], [7.42, 2.42, 26.52], [2.28, 0.86, 26.3], [0.44, 5.04, 37.74], [5.52, 5.04, 38.02], [2.1, 7.11, 37.52], [4.57, 7.11, 37.33], [7.15, 7.11, 36.92], [2.98, 5.04, 36.63], [5.6, 5.04, 35.66], [0.62, 5.04, 35.47], [4.36, 7.11, 34.97], [1.75, 7.11, 35.0], [6.73, 7.11, 34.19], [3.44, 5.03, 34.02], [0.78, 5.04, 33.2], [5.81, 5.04, 33.07], [2.02, 7.11, 32.51], [4.58, 7.1, 32.38], [7.28, 7.09, 31.57], [2.94, 5.05, 31.44], [5.61, 5.01, 30.62], [0.57, 5.03, 30.61], [4.43, 7.06, 29.97], [1.79, 7.08, 29.92], [6.77, 7.12, 29.08], [3.45, 5.1, 28.82], [0.65, 4.93, 28.22], [5.78, 4.98, 27.88], [2.38, 7.25, 27.67], [4.85, 7.11, 27.2], [0.11, 6.81, 26.63], [2.47, 5.34, 26.34], [0.44, 9.18, 37.74], [5.52, 9.18, 38.02], [2.1, 11.25, 37.52], [4.57, 11.25, 37.33], [7.15, 11.25, 36.92], [2.98, 9.18, 36.63], [5.6, 9.18, 35.66], [0.62, 9.18, 35.47], [4.36, 11.25, 34.97], [1.75, 11.25, 35.0], [6.73, 11.25, 34.19], [3.44, 9.18, 34.02], [0.78, 9.18, 33.2], [5.81, 9.18, 33.07], [2.02, 11.25, 32.51], [4.58, 11.25, 32.38], [7.28, 11.23, 31.57], [2.91, 9.16, 31.45], [5.61, 9.17, 30.67], [0.58, 9.21, 30.46], [4.46, 11.28, 29.98], [1.99, 11.21, 29.79], [6.76, 11.25, 29.05], [3.51, 9.04, 28.9], [0.75, 9.15, 28.06], [5.82, 9.21, 28.1], [1.94, 11.18, 27.42], [4.43, 11.29, 27.53], [7.31, 11.84, 26.53], [2.95, 9.17, 26.34]], "relaxed_positions_A": [[7.59, 2.66, 7.46], [7.59, 0.62, 6.78], [1.89, 12.23, 7.84], [1.89, 6.01, 8.58], [1.9, 9.95, 7.91], [1.9, 3.84, 8.0], [3.79, 9.54, 9.05], [3.79, 7.03, 9.16], [1.9, 2.98, 10.29], [1.9, 0.69, 10.15], [7.59, 12.41, 11.31], [0.0, 6.2, 11.37], [7.59, 10.08, 11.33], [7.59, 3.87, 11.3], [1.9, 9.32, 12.41], [1.9, 6.99, 12.41], [0.0, 3.11, 13.51], [0.0, 0.78, 13.51], [1.9, 12.42, 14.6], [1.9, 6.21, 14.6], [1.9, 10.1, 14.6], [1.9, 3.89, 14.6], [3.8, 9.32, 15.7], [3.8, 6.99, 15.7], [1.9, 3.11, 16.79], [1.9, 0.78, 16.79], [0.0, 12.42, 17.89], [0.0, 6.21, 17.89], [0.0, 10.1, 17.89], [0.0, 3.89, 17.89], [1.9, 9.32, 18.99], [1.9, 6.99, 18.99], [0.0, 3.11, 20.08], [0.0, 0.78, 20.08], [1.92, 0.05, 21.28], [1.92, 6.15, 21.14], [1.86, 10.13, 21.16], [1.92, 3.85, 21.25], [3.74, 9.2, 22.14], [3.81, 6.9, 22.26], [2.09, 3.2, 23.52], [2.04, 0.89, 23.57], [7.45, 0.82, 24.39], [-0.03, 5.99, 24.17], [7.34, 10.66, 24.17], [0.01, 3.73, 24.49], [1.86, 11.11, 24.87], [1.89, 7.36, 25.16], [3.8, 2.66, 7.46], [3.79, 0.62, 6.78], [5.69, 12.23, 7.84], [5.69, 6.01, 8.58], [5.69, 9.95, 7.91], [5.69, 3.84, 8.0], [7.59, 9.54, 9.05], [7.59, 7.03, 9.16], [5.69, 2.98, 10.29], [5.69, 0.69, 10.15], [3.79, 12.41, 11.31], [3.8, 6.2, 11.37], [3.8, 10.08, 11.33], [3.8, 3.87, 11.3], [5.69, 9.32, 12.41], [5.69, 6.99, 12.41], [3.8, 3.11, 13.51], [3.8, 0.78, 13.51], [5.69, 12.42, 14.6], [5.69, 6.21, 14.6], [5.69, 10.1, 14.6], [5.69, 3.89, 14.6], [7.59, 9.32, 15.7], [7.59, 6.99, 15.7], [5.69, 3.11, 16.79], [5.69, 0.78, 16.79], [3.8, 12.42, 17.89], [3.8, 6.21, 17.89], [3.8, 10.1, 17.89], [3.8, 3.89, 17.89], [5.69, 9.32, 18.99], [5.69, 6.99, 18.99], [3.8, 3.11, 20.08], [3.8, 0.78, 20.08], [5.68, 12.43, 21.21], [5.7, 6.23, 21.13], [5.65, 10.1, 21.14], [5.69, 3.93, 21.12], [7.55, 9.36, 22.25], [0.01, 7.01, 22.16], [5.7, 3.22, 23.29], [5.41, 0.97, 23.31], [4.8, 0.72, 25.63], [4.15, 6.32, 24.49], [3.74, 10.07, 24.22], [3.96, 3.97, 24.82], [5.59, 10.01, 25.62], [5.95, 7.55, 25.29], [0.42, 0.89, 37.77], [5.5, 0.89, 38.06], [2.08, 2.96, 37.56], [4.55, 2.96, 37.36], [7.12, 2.96, 36.96], [2.96, 0.89, 36.67], [5.58, 0.89, 35.7], [0.59, 0.89, 35.51], [4.34, 2.96, 35.0], [1.73, 2.96, 35.03], [6.71, 2.96, 34.22], [3.42, 0.89, 34.05], [0.76, 0.89, 33.24], [5.79, 0.89, 33.11], [2.0, 2.96, 32.55], [4.56, 2.96, 32.41], [7.26, 2.94, 31.61], [2.96, 0.88, 31.47], [5.61, 0.9, 30.66], [0.64, 0.84, 30.74], [4.34, 2.99, 29.97], [1.81, 3.0, 29.93], [6.61, 2.93, 28.98], [3.43, 1.08, 28.78], [0.82, 0.9, 28.4], [5.85, 0.92, 27.89], [2.05, 2.95, 27.5], [4.44, 3.14, 27.04], [7.42, 2.4, 26.53], [2.26, 0.84, 26.26], [0.42, 5.03, 37.77], [5.5, 5.03, 38.06], [2.08, 7.1, 37.56], [4.55, 7.1, 37.36], [7.12, 7.1, 36.96], [2.96, 5.03, 36.67], [5.58, 5.03, 35.7], [0.59, 5.03, 35.51], [4.34, 7.1, 35.0], [1.73, 7.1, 35.03], [6.71, 7.1, 34.22], [3.42, 5.03, 34.05], [0.76, 5.03, 33.24], [5.79, 5.03, 33.11], [2.0, 7.1, 32.55], [4.56, 7.1, 32.41], [7.26, 7.08, 31.61], [2.91, 5.04, 31.47], [5.58, 5.01, 30.66], [0.53, 5.01, 30.62], [4.48, 7.07, 29.98], [1.82, 7.08, 29.98], [6.8, 7.07, 29.06], [3.45, 5.11, 28.85], [0.7, 4.92, 28.21], [5.83, 5.0, 27.9], [2.36, 7.23, 27.71], [4.79, 7.13, 27.29], [0.19, 6.73, 26.56], [2.54, 5.32, 26.33], [0.42, 9.17, 37.77], [5.5, 9.17, 38.06], [2.08, 11.25, 37.56], [4.55, 11.24, 37.36], [7.12, 11.24, 36.96], [2.96, 9.17, 36.67], [5.58, 9.17, 35.7], [0.59, 9.17, 35.51], [4.34, 11.24, 35.0], [1.73, 11.24, 35.03], [6.71, 11.25, 34.22], [3.42, 9.17, 34.05], [0.76, 9.17, 33.24], [5.79, 9.17, 33.11], [2.0, 11.25, 32.55], [4.56, 11.24, 32.41], [7.26, 11.22, 31.61], [2.9, 9.14, 31.49], [5.62, 9.16, 30.69], [0.57, 9.21, 30.49], [4.46, 11.26, 30.0], [1.98, 11.21, 29.83], [6.77, 11.28, 29.06], [3.49, 9.04, 28.94], [0.75, 9.14, 28.08], [5.83, 9.23, 28.13], [1.93, 11.19, 27.44], [4.42, 11.27, 27.56], [7.3, 11.84, 26.53], [2.95, 9.17, 26.36]], "largest_force_eV_per_A": 0.029}, "notes_on_the_results": {"warnings": ["The joined cell has rearranged, moving an atom of Zn in ZnS by 1.9 Å, and another search could end elsewhere.", "The crystals have begun to react or mix, and the values include that. These atoms have lost at least half of their shortest bonds to their own crystal, and are bonded to the other: 1 Zn of ZnS (from S to Si)."]}, "run_times": ["structure search with the learned potential PET-MAD and D3 (186 atoms): 448 s on 16 vCPUs (AMD EPYC).", "r²SCAN+rVV10 potentials and edges of a bulk crystal in our DFT code (8 atoms): 7 s on 16 vCPUs (AMD EPYC).", "HSE06 band edges of a bulk crystal in our DFT code (8 atoms): 20 s on 16 vCPUs (Intel Xeon).", "r²SCAN+rVV10 relaxation of a slab in our DFT code, 7 runs (90 to 186 atoms): 59 to 754 s each on 16 vCPUs (Intel Xeon).", "r²SCAN+rVV10 single point of a slab in our DFT code, 3 runs (186 atoms): 193 to 335 s each on 60 vCPUs (AMD EPYC, Intel Xeon).", "r²SCAN+rVV10 single point of a slab in our DFT code, 4 runs (90 to 96 atoms): 65 to 320 s each on 16 vCPUs (AMD EPYC, Intel Xeon)."]}